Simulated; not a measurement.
{"material": "Pm-3m TmIn₃(110) on Pnma CaSnO₃(100)", "family": "metals on semiconductors and insulators", "design": {"substrate": "CaSnO3", "film": "TmIn3", "fit": 1}, "method": "One abrupt interface between two stoichiometric slabs in vacuum, at 0 K, with the film strained to the substrate. Indices are on the axes of each space group's standard setting. Each crystal was relaxed beforehand in r²SCAN+rVV10 in VASP. The learned potential PET-MAD ranked its faces and endings, and with D3 chose the arrangement, and but for magnetic metals and some other magnets set the film's thinning and inner displacements and each slab's far face, which DFT holds as they are. r²SCAN+rVV10 in our DFT code (PAW, 480 eV, dipole correction) relaxed up to 6 Å on each side of the interface, and the same atoms of each slab alone, for up to three pairs of endings. The values are those of the pair with the highest work of separation less the cost of its two cuts, which is the potential's less what the bare slabs gain in DFT. Band edges are those of the unstrained bulk crystals in HSE06, plus any spin–orbit shift from r²SCAN in VASP, lined up by the atoms' potentials in each slab's middle, and followed to the interface along any field there.", "check_against_measurements": {"summary": "The barriers were compared with published measurements on 249 pairs, whatever face was measured and with a pair's two barriers related by its measured gap, and were 0.45 eV off for electrons and 0.53 for holes (root mean square), with the largest misses on wide gaps. Their differences between two substrates under one metal beat predicting none, though for electrons only narrowly without the gaps of over 5 eV, but those between two metals on one substrate didn't: they were 0.44 eV off against 0.38, though 70% of those measured at 0.2 eV or more had the right sign. The works were compared with those of 62 pairs, mostly from liquid drops on ceramics or glass and then raised by 28% (the median by which the solid metals' calculated surface energies exceed their liquids' measured surface tensions), and were 0.76 J/m² too high on average, most of all on nitrides, SiC and diamond, and their differences were worse than predicting none (1.04 against 0.54 J/m²). The dipole is unchecked. Where two metals' barriers were calculated to differ by 0.65 eV or more, the measured difference was typically a third of that, so a ranking of metals is the calculation's, and may not hold in real contacts. The 25 electron barriers that were calculated at 0.6 eV or less, with 1.5 eV or more for holes, were 0.5 eV too low on average. About a fifth of the library was added after this comparison: most of its magnets, ordered alloys and semimetals, every crystal of over 24 atoms, and those with Pr, Nd or a noble gas. Eleven electron barriers with those metals, seven of them Cr's, were then 0.77 eV off, or 0.43 without Cr on BN, which was 2.2 eV too low. Three more were stopped unfinished.", "properties": {"electron barrier": {"bar": "missed, with an error in a change of substrate of 0.63 eV, against a bar of 0.40 and 1.31 for predicting no change", "least_change_taken_as_resolved": "0.65 eV"}, "hole barrier": {"bar": "missed, with an error in a change of substrate of 0.80 eV, against a bar of 0.40 and 1.71 for predicting no change", "least_change_taken_as_resolved": "0.8 eV"}}, "failed": {"a barrier's change between two metals on one substrate": "an error of 0.44 eV, against a bar of 0.40 and 0.38 for predicting no change", "work of separation": "an error in a change of 1.04 J/m², against a bar of 0.45 and 0.54 for predicting no change"}}, "known_limit": "Against measurements of liquid metals on crystals with a gap, this method's works of separation did worse than predicting no change. They are those of ideal, clean faces, and can be many times the measured ones, above all on diamond, SiC and nitrides. Where our DFT code holds a lanthanide's 4f shell in the core, it uses pslibrary's PAW files with an added f projector. That projector was set by agreement with VASP, so a repeat in VASP isn't wholly independent.", "warnings": ["The 4f electrons of Tm are held in the core, as for a trivalent atom, by pslibrary's PAW files with an added f projector that was set by agreement with VASP.", "Nothing tests how far the two crystals would react in time, or whether this interface could be grown. Other faces, endings or oxygen contents can give very different values."], "caution": "Some of these results are doubtful; see the notes after them.", "substrate": {"formula": "CaSnO3", "space_group": "Pnma", "lattice_lengths_A": [5.683, 7.885, 5.51], "face": "(100)", "cells_in_the_ending": 1, "outer_planes_before_relaxing": "O₂, CaO at 0.9 Å, Sn₂O at 1.2 Å, Ca at 1.4 Å", "on_the_relaxed_bare_face": "each element's outermost atom lies at a depth of 0.0 Å for O, 0.6 Å for Ca and 1.0 Å for Sn", "hse06_gap_eV": 4.21, "r2scan_rvv10_gap_without_spin_orbit_coupling_eV": 3.25, "spin_orbit_coupling_included": true, "bare_ionisation_energy_eV": 8.12, "bare_electron_affinity_eV": 3.91}, "film": {"formula": "TmIn3", "space_group": "Pm-3m", "lattice_lengths_A": [4.554, 4.554, 4.554], "face": "(110)", "cells_in_the_ending": 1, "outer_planes_before_relaxing": "TmIn, In₂ at 1.6 Å", "on_the_relaxed_bare_face": "each element's outermost atom lies at a depth of 0.0 Å for In and 0.3 Å for Tm", "note": "The lattice lengths are the unstrained crystal's, and the bare levels the strained film's.", "bare_work_function_eV": 3.55}, "fit": "3 cells of TmIn₃(110) on 2 of CaSnO₃(100), with [1-11] along [010], in 86.9 Å² and 188 atoms; the film is strained by +0.0% and −1.2% in the plane and +0.7% along its normal", "values": {"electron_barrier_eV": 0.08, "hole_barrier_eV": 4.13, "work_of_separation_J_per_m2": 2.23, "shortest_distance_across_A": 2.01, "interface_dipole_eV": -0.45}, "standard_errors": {"electron_barrier_eV": 0.2, "hole_barrier_eV": 0.2, "interface_dipole_eV": 0.2}, "definitions": {"electron_barrier_eV": "The substrate's conduction edge less the Fermi level.", "hole_barrier_eV": "The Fermi level less the substrate's valence edge.", "work_of_separation_J_per_m2": "The energy to part the interface into two relaxed slabs, with the film still strained.", "shortest_distance_across_A": "The shortest distance between an atom of the substrate and one of the film.", "interface_dipole_eV": "How far joining raises the film's levels against the substrate's, from where a common vacuum level puts them.", "standard_errors": "Rough allowances for tied endings, a field in a slab, charge in r²SCAN's bands or a semimetal's gap on the k-mesh. They aren't statistical, and leave out the method's own error."}, "search": ["the learned potential PET-MAD, with D3's dispersion, relaxed 32 placings of 2 pairs of endings, and has a work of separation of 2.26 J/m² for this one", "CaSnO₃ ends, before relaxing and in one cell of its face, in O₂, CaO at 0.9 Å, Sn₂O at 1.2 Å, Ca at 1.4 Å", "TmIn₃ ends, before relaxing and in one cell of its face, in TmIn, In₂ at 1.6 Å", "the potential has no spin, and was given Y in place of Tm"], "other_endings": ["in the same DFT with TmIn₃ ending in In₂, TmIn at 1.6 Å, which ranks 0.93 J/m² behind: electron barrier 0.84 eV, hole barrier 3.37 eV, dipole −0.68 eV and work of separation 1.30 J/m², with a bare work function of 4.07 eV for TmIn₃ and Tm–O nearest across (its joined cell's furthest atom, of Tm, moved 1.34 Å; less sure, for a rearranged joined cell)"], "bonding": "shortest distance across 2.01 Å (Tm–O, the film's atom first); contacts within 1.17 times their covalent radii and 0.7 Å of both atoms' shortest: Tm–O 8.1 per nm² at 2.01–2.25 Å, In–O 1.2 per nm² at 2.38 Å, In–Sn 1.2 per nm² at 3.20 Å, In–Ca 1.2 per nm² at 3.48 Å", "structure": {"cell_A": [[0.0, 7.885, 0.0], [-11.02, 0.0, 0.0], [0.0, 0.0, 46.08]], "symbols": "O O Ca O Sn Sn O Ca O O O O Ca O Sn Sn O Ca O O O O Ca O Sn Sn O Ca O O O O Ca O Sn Sn O Ca O O O O Ca O Sn Sn O Ca O O O O Ca O Sn Sn O Ca O O O O Ca O Sn Sn O Ca O O O O Ca O Sn Sn O Ca O O O O Ca O Sn Sn O Ca O O O O Ca O Sn Sn O Ca O O O O Ca O Sn Sn O Ca O O O O Ca O Sn Sn O Ca O O O O Ca O Sn Sn O Ca O O O O Ca O Sn Sn O Ca O O In In Tm In In In Tm In In In Tm In In In Tm In In In Tm In In In Tm In In In Tm In In In Tm In In In Tm In In In Tm In In In Tm In In In Tm In", "substrate_atoms": 140, "positions_from_the_learned_potential_A": [[-1.69, 3.8, 6.67], [-1.69, 0.14, 6.67], [-2.52, 5.92, 7.31], [-4.84, 1.97, 7.33], [-5.55, 0.09, 7.72], [-5.55, 3.85, 7.72], [-0.26, 5.91, 7.76], [-2.64, 1.97, 7.69], [-3.78, 4.33, 8.66], [-3.78, 7.5, 8.66], [-0.98, 3.56, 9.47], [-0.98, 0.38, 9.47], [-5.41, 5.91, 10.16], [-3.31, 1.97, 10.18], [-2.75, 0.02, 10.43], [-2.75, 3.92, 10.43], [-2.2, 5.91, 10.6], [-0.04, 1.97, 10.83], [-4.4, 4.37, 11.6], [-4.39, 7.46, 11.6], [-1.67, 3.52, 12.16], [-1.67, 0.43, 12.16], [-2.83, 5.91, 12.99], [-4.94, 1.97, 13.08], [-5.51, 0.0, 13.3], [-5.51, 3.94, 13.3], [-0.57, 5.91, 13.51], [-2.68, 1.97, 13.6], [-3.84, 4.37, 14.44], [-3.84, 7.46, 14.44], [-1.09, 3.52, 15.0], [-1.09, 0.43, 15.0], [-5.43, 5.91, 15.83], [-3.32, 1.97, 15.92], [-2.76, 0.0, 16.14], [-2.76, 3.94, 16.14], [-2.19, 5.91, 16.36], [-0.08, 1.97, 16.44], [-4.42, 4.37, 17.28], [-4.42, 7.46, 17.28], [-1.67, 3.52, 17.84], [-1.67, 0.43, 17.84], [-2.83, 5.91, 18.67], [-4.94, 1.97, 18.76], [-5.51, 0.0, 18.98], [-5.51, 3.94, 18.98], [-0.57, 5.91, 19.2], [-2.68, 1.97, 19.29], [-3.84, 4.37, 20.12], [-3.84, 7.46, 20.12], [-1.08, 3.54, 20.7], [-1.11, 0.5, 20.65], [-5.42, 6.02, 21.47], [-3.4, 1.99, 21.79], [-2.72, 7.87, 21.8], [-2.75, 3.98, 21.79], [-2.13, 5.93, 22.11], [-0.06, 2.05, 22.14], [-4.41, 4.51, 23.0], [-4.29, 7.6, 23.16], [-1.77, 3.59, 23.56], [-1.49, 0.52, 23.39], [-2.68, 5.74, 24.45], [-5.42, 2.3, 25.06], [-5.6, 7.72, 24.94], [-5.59, 4.23, 24.57], [-1.38, 7.08, 25.79], [-3.02, 1.87, 24.32], [-4.07, 4.46, 26.0], [-2.91, 1.65, 26.51], [-7.2, 3.8, 6.67], [-7.2, 0.14, 6.67], [-8.04, 5.92, 7.31], [-10.35, 1.97, 7.33], [-0.04, 0.09, 7.72], [-0.04, 3.85, 7.72], [-5.77, 5.91, 7.76], [-8.15, 1.97, 7.69], [-9.29, 4.33, 8.66], [-9.29, 7.5, 8.66], [-6.49, 3.56, 9.47], [-6.49, 0.38, 9.47], [-10.92, 5.91, 10.16], [-8.82, 1.97, 10.18], [-8.26, 0.02, 10.43], [-8.26, 3.92, 10.43], [-7.71, 5.91, 10.6], [-5.55, 1.97, 10.83], [-9.91, 4.37, 11.6], [-9.9, 7.46, 11.6], [-7.18, 3.52, 12.16], [-7.18, 0.43, 12.16], [-8.34, 5.91, 12.99], [-10.45, 1.97, 13.08], [0.0, 0.0, 13.3], [0.0, 3.94, 13.3], [-6.08, 5.91, 13.51], [-8.19, 1.97, 13.6], [-9.35, 4.37, 14.44], [-9.35, 7.46, 14.44], [-6.6, 3.52, 15.0], [-6.6, 0.43, 15.0], [-10.94, 5.91, 15.83], [-8.83, 1.97, 15.92], [-8.27, 0.0, 16.14], [-8.27, 3.94, 16.14], [-7.7, 5.91, 16.36], [-5.59, 1.97, 16.44], [-9.93, 4.37, 17.28], [-9.93, 7.46, 17.28], [-7.18, 3.52, 17.84], [-7.18, 0.43, 17.84], [-8.34, 5.91, 18.67], [-10.45, 1.97, 18.76], [0.0, 0.0, 18.98], [0.0, 3.94, 18.98], [-6.08, 5.91, 19.2], [-8.19, 1.97, 19.29], [-9.35, 4.37, 20.12], [-9.35, 7.46, 20.12], [-6.59, 3.47, 20.68], [-6.56, 0.36, 20.74], [-10.92, 5.85, 21.47], [-8.82, 1.94, 21.64], [-8.27, 7.86, 21.83], [-8.27, 3.93, 21.78], [-7.67, 5.9, 22.0], [-5.7, 1.91, 22.16], [-9.95, 4.29, 22.98], [-9.94, 7.34, 22.97], [-7.15, 3.52, 23.45], [-7.17, 0.41, 23.6], [-8.49, 5.81, 24.17], [-10.36, 1.91, 24.54], [-10.97, 0.0, 24.65], [-10.95, 3.89, 24.89], [-6.49, 5.86, 25.09], [-8.11, 2.08, 25.0], [-8.89, 4.16, 25.81], [-9.51, 7.08, 25.79], [-2.7, 2.82, 39.41], [-0.79, 5.56, 39.41], [-10.93, 2.87, 37.7], [-1.74, 0.25, 37.98], [-0.8, 5.54, 36.16], [-2.69, 2.84, 36.16], [-1.74, 0.25, 34.48], [-10.92, 2.88, 34.48], [-2.68, 2.87, 32.84], [-0.81, 5.52, 32.8], [-10.9, 2.85, 31.33], [-1.73, 0.21, 31.11], [-0.77, 5.43, 29.4], [-2.62, 2.9, 29.69], [-1.84, 0.23, 27.62], [-10.87, 2.73, 28.02], [-6.37, 5.45, 39.41], [-4.46, 0.3, 39.41], [-3.58, 5.5, 37.7], [-5.42, 2.87, 37.98], [-4.47, 0.28, 36.16], [-6.36, 5.47, 36.16], [-5.41, 2.88, 34.48], [-3.58, 5.5, 34.48], [-6.35, 5.48, 32.8], [-4.48, 0.28, 32.82], [-3.6, 5.52, 31.22], [-5.47, 2.91, 31.11], [-4.54, 0.33, 29.59], [-6.44, 5.48, 29.33], [-4.63, 2.54, 27.16], [-3.74, 5.61, 27.96], [-10.05, 0.19, 39.41], [-8.14, 2.93, 39.41], [-7.25, 0.24, 37.7], [-9.09, 5.5, 37.98], [-8.14, 2.91, 36.16], [-10.03, 0.21, 36.16], [-9.09, 5.5, 34.48], [-7.25, 0.25, 34.48], [-10.02, 0.21, 32.83], [-8.15, 2.9, 32.82], [-7.27, 0.23, 31.3], [-9.08, 5.48, 31.1], [-8.1, 2.91, 29.4], [-9.99, 0.19, 29.52], [-9.18, 5.61, 27.32], [-7.17, 0.37, 27.99]], "relaxed_positions_A": [[-1.69, 3.8, 6.67], [-1.69, 0.14, 6.67], [-2.52, 5.92, 7.31], [-4.84, 1.97, 7.33], [-5.55, 0.09, 7.72], [-5.55, 3.85, 7.72], [-0.26, 5.91, 7.76], [-2.64, 1.97, 7.69], [-3.78, 4.33, 8.66], [-3.78, 7.5, 8.66], [-0.98, 3.56, 9.47], [-0.98, 0.38, 9.47], [-5.41, 5.91, 10.16], [-3.31, 1.97, 10.18], [-2.75, 0.02, 10.43], [-2.75, 3.92, 10.43], [-2.2, 5.91, 10.6], [-0.04, 1.97, 10.83], [-4.4, 4.37, 11.6], [-4.39, 7.46, 11.6], [-1.67, 3.52, 12.16], [-1.67, 0.43, 12.16], [-2.83, 5.91, 12.99], [-4.94, 1.97, 13.08], [-5.51, 0.0, 13.3], [-5.51, 3.94, 13.3], [-0.57, 5.91, 13.51], [-2.68, 1.97, 13.6], [-3.84, 4.37, 14.44], [-3.84, 7.46, 14.44], [-1.09, 3.52, 15.0], [-1.09, 0.43, 15.0], [-5.43, 5.91, 15.83], [-3.32, 1.97, 15.92], [-2.76, 0.0, 16.14], [-2.76, 3.94, 16.14], [-2.19, 5.91, 16.36], [-0.08, 1.97, 16.44], [-4.42, 4.37, 17.28], [-4.42, 7.46, 17.28], [-1.67, 3.52, 17.84], [-1.67, 0.43, 17.84], [-2.83, 5.91, 18.67], [-4.94, 1.97, 18.76], [-5.51, 0.0, 18.98], [-5.51, 3.94, 18.98], [-0.57, 5.91, 19.2], [-2.68, 1.97, 19.29], [-3.84, 4.37, 20.12], [-3.84, 7.46, 20.12], [-1.09, 3.55, 20.68], [-1.11, 0.51, 20.63], [-5.41, 6.06, 21.51], [-3.39, 2.0, 21.71], [-2.7, 7.88, 21.81], [-2.76, 3.97, 21.8], [-2.13, 5.93, 22.13], [-0.07, 2.1, 22.2], [-4.41, 4.51, 22.97], [-4.33, 7.68, 23.06], [-1.79, 3.53, 23.53], [-1.47, 0.54, 23.38], [-2.58, 5.63, 24.53], [-5.48, 2.31, 25.14], [-5.57, 7.69, 24.98], [-5.57, 4.21, 24.56], [-1.41, 7.19, 25.79], [-3.03, 1.82, 24.37], [-4.04, 4.39, 25.96], [-3.0, 1.62, 26.54], [-7.2, 3.8, 6.67], [-7.2, 0.14, 6.67], [-8.04, 5.92, 7.31], [-10.35, 1.97, 7.33], [-0.04, 0.09, 7.72], [-0.04, 3.85, 7.72], [-5.77, 5.91, 7.76], [-8.15, 1.97, 7.69], [-9.29, 4.33, 8.66], [-9.29, 7.5, 8.66], [-6.49, 3.56, 9.47], [-6.49, 0.38, 9.47], [-10.92, 5.91, 10.16], [-8.82, 1.97, 10.18], [-8.26, 0.02, 10.43], [-8.26, 3.92, 10.43], [-7.71, 5.91, 10.6], [-5.55, 1.97, 10.83], [-9.91, 4.37, 11.6], [-9.9, 7.46, 11.6], [-7.18, 3.52, 12.16], [-7.18, 0.43, 12.16], [-8.34, 5.91, 12.99], [-10.45, 1.97, 13.08], [0.0, 0.0, 13.3], [0.0, 3.94, 13.3], [-6.08, 5.91, 13.51], [-8.19, 1.97, 13.6], [-9.35, 4.37, 14.44], [-9.35, 7.46, 14.44], [-6.6, 3.52, 15.0], [-6.6, 0.43, 15.0], [-10.94, 5.91, 15.83], [-8.83, 1.97, 15.92], [-8.27, 0.0, 16.14], [-8.27, 3.94, 16.14], [-7.7, 5.91, 16.36], [-5.59, 1.97, 16.44], [-9.93, 4.37, 17.28], [-9.93, 7.46, 17.28], [-7.18, 3.52, 17.84], [-7.18, 0.43, 17.84], [-8.34, 5.91, 18.67], [-10.45, 1.97, 18.76], [0.0, 0.0, 18.98], [0.0, 3.94, 18.98], [-6.08, 5.91, 19.2], [-8.19, 1.97, 19.29], [-9.35, 4.37, 20.12], [-9.35, 7.46, 20.12], [-6.61, 3.44, 20.65], [-6.57, 0.37, 20.72], [-10.91, 5.83, 21.5], [-8.83, 1.93, 21.59], [-8.28, 7.87, 21.85], [-8.26, 3.91, 21.79], [-7.67, 5.9, 21.97], [-5.69, 1.87, 22.18], [-9.92, 4.27, 22.96], [-9.94, 7.34, 22.98], [-7.12, 3.48, 23.43], [-7.18, 0.41, 23.6], [-8.51, 5.81, 24.17], [-10.3, 1.91, 24.54], [-10.94, 0.02, 24.68], [-10.89, 3.87, 25.01], [-6.48, 5.85, 25.01], [-8.05, 2.09, 25.05], [-8.86, 4.19, 25.8], [-9.54, 7.01, 25.81], [-2.72, 2.81, 39.27], [-0.81, 5.54, 39.27], [-10.95, 2.86, 37.56], [-1.77, 0.23, 37.84], [-0.82, 5.52, 36.02], [-2.71, 2.83, 36.02], [-1.76, 0.23, 34.34], [-10.95, 2.86, 34.34], [-2.71, 2.85, 32.71], [-0.81, 5.53, 32.68], [-10.91, 2.86, 31.23], [-1.76, 0.21, 31.02], [-0.78, 5.48, 29.33], [-2.6, 2.93, 29.61], [-1.89, 0.26, 27.6], [-10.96, 2.79, 28.01], [-6.4, 5.43, 39.27], [-4.49, 0.28, 39.27], [-3.6, 5.48, 37.56], [-5.44, 2.86, 37.84], [-4.49, 0.26, 36.02], [-6.38, 5.46, 36.02], [-5.44, 2.86, 34.34], [-3.6, 5.49, 34.34], [-6.38, 5.48, 32.69], [-4.51, 0.28, 32.7], [-3.62, 5.51, 31.17], [-5.48, 2.91, 30.99], [-4.57, 0.29, 29.54], [-6.39, 5.5, 29.19], [-4.65, 2.59, 27.18], [-3.67, 5.62, 27.96], [-10.07, 0.18, 39.27], [-8.16, 2.91, 39.27], [-7.28, 0.23, 37.56], [-9.11, 5.49, 37.84], [-8.17, 2.89, 36.02], [-10.06, 0.2, 36.02], [-9.11, 5.49, 34.34], [-7.27, 0.23, 34.34], [-10.05, 0.19, 32.7], [-8.15, 2.9, 32.69], [-7.29, 0.23, 31.2], [-9.07, 5.48, 30.99], [-8.16, 2.91, 29.31], [-9.97, 0.25, 29.39], [-9.14, 5.6, 27.34], [-7.14, 0.38, 27.94]], "largest_force_eV_per_A": 0.073}, "notes_on_the_results": {"warnings": ["The Fermi level has reached r²SCAN's own conduction band, whose carriers hold it back, so the barriers are less sure. The edges are read just behind the relaxed atoms.", "The joined cell has rearranged, moving an atom of O in CaSnO₃ by 2.3 Å, and another search could end elsewhere.", "The crystals have begun to react or mix, and the values include that. These atoms have lost at least half of their shortest bonds to their own crystal, and are bonded to the other: 1 O of CaSnO₃ (from Sn to Tm)."]}, "run_times": ["structure search with the learned potential PET-MAD and D3 (188 atoms): 755 s on 16 vCPUs (AMD EPYC).", "r²SCAN+rVV10 potentials and edges of a bulk crystal in our DFT code (20 atoms): 6 s on 16 vCPUs (AMD EPYC).", "HSE06 band edges of a bulk crystal in our DFT code (20 atoms): 8 s on 60 vCPUs (AMD EPYC).", "r²SCAN+rVV10 relaxation of a slab in our DFT code, 5 runs (48 to 188 atoms): 41 to 958 s each on 16 vCPUs (AMD EPYC).", "r²SCAN+rVV10 single point of a slab in our DFT code, 2 runs (188 atoms): 230 to 309 s each on 60 vCPUs (AMD EPYC, Intel Xeon).", "r²SCAN+rVV10 single point of a slab in our DFT code, 3 runs (48 to 140 atoms): 59 to 177 s each on 16 vCPUs (AMD EPYC, Intel Xeon)."]}